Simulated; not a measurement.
{"formula": "BaLaNi2", "space_group": "Amm2", "property": "Bader charges", "method": {"name": "r²SCAN, with Bader's analysis of the density", "program": "our DFT code", "known_error": "In our tests on over 100 crystals, our DFT code's and VASP's mean charges of an element differed by 0.01 e in the median, and by about 0.3 e at most, in perchlorates, where our DFT code's match a calculation with all the electrons."}, "notes": ["A Bader charge is not an oxidation state: in a salt it's usually smaller, and in an alloy it also counts how the atoms share the space.", "Our own script averages the atoms' charges, and gives any maximum of the density on a bond between two like atoms of a non-metal or metalloid to those atoms.", "Electrons between the atoms, as in an electride, count as an atom's unless the density has a maximum there."], "caution": "The crystal's structure or ground state is in some doubt; see the notes after the results.", "values": {"mean_charges_e": {"Ba": 1.0, "La": 1.07, "Ni": -1.03}, "mean_basin_volumes_Å3": {"Ba": 31.9, "La": 29.2, "Ni": 24.3}}, "structure": {"cell": {"a": 4.121, "b": 4.078, "c": 13.069}, "sites": [["Ba", "2a", 0, 0, 0], ["La", "2b", 0.5, 0, 0.2592], ["Ni", "2a", 0, 0, 0.7068], ["Ni", "2b", 0.5, 0, 0.6167]], "relaxed_in": "r²SCAN", "starting_structure": "a guess, made by putting other elements into a structure that a learned potential had relaxed, and scaling its cell"}, "ground_state": {"method": "r²SCAN", "program": "our DFT code", "energy_above_hull_meV_per_atom": 153, "magnetic_order": "none"}, "notes_on_the_results": {"notes": ["The remaining notes are on the crystal's structure and ground state.", "The crystal's relaxation moved far from the starting structure."]}, "run_times": {"this_property": ["Our DFT code, r²SCAN single point with Bader charges (4 atoms, 1,944 k-points): 78 s on 4 vCPUs (AMD EPYC)."]}}